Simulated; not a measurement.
{"film": "amorphous In–Ga oxide (In:Ga = 1:2)", "defect": "one H in an oxygen vacancy", "series": "Single H atoms in oxygen vacancies in amorphous In–Ga oxide (In:Ga = 1:2), from site to site", "method": "Plane-wave PAW DFT in our DFT code, at the one k-point (¼, ¼, ¼) and at the film's own fixed lattice. r²SCAN found the structures, with the middle of a smooth cutoff at 330 eV in the searches and then at 540 eV. HSE06, DD-PBE0 and HISS are single points at those structures, at 510 eV. DD-PBE0 has 1/ε∞ = 0.284 of exact exchange, by the film's calculated ε∞, and HISS is a double range-separated hybrid. An even number of electrons was relaxed without spin, and then tested for a lower magnetic state in r²SCAN, but in the hybrids only at saddles with a narrow gap. \"HSE06, relaxed\" is no single point, but has each structure converged again in HSE06. At each charge DFT relaxed starting structures about the site, and for a full shell that stayed there a learned potential proposed more. The lowest form at the site was taken, which needn't be the lowest in the cell. Where hops were searched, it then settled, step by step, into any lower minimum that it reaches with its electrons kept, either over less than 0.2 eV or, if that minimum is no hop away, by a way no higher than its lowest hop. Values are for the settled form unless they say otherwise. Only forms with the H on metal were searched, and a hydroxyl beside trapped electrons may lie lower. Further electrons count as the defect's if a metal within 4.2 Å of the H has a good share of them, so their trap may be a new bond beside it. Some starts at −1 moved metals or an O by 1 to 3 Å to make room for one, and how fast such a form arises is unknown. The learned potential followed up only the first round of those starts, and only where that gave a new or lower form. A hop moves an O or H by over 1.5 Å to another site, or changes what an H is bonded to. It keeps any trapped electrons at every minimum and saddle on its way, and in r²SCAN has a barrier back of at least 0.15 eV. Its barrier is r²SCAN's highest saddle over the start, with no zero-point energy or correction for images. Where it has several, those within 0.1 eV of that one were tested too, and some lower ones, as where its prefactor is large. Its rate adds the waiting time over any of them that lengthens the wait by a quarter or more in some method. An untested one may still be the slowest. A rate is along that one way, and counts no time in any minimum but the start. A hop's end may fall further. A single hop may be undone, so these aren't the activation energies of diffusion. Climbing-image nudged elastic bands (NEBs) ran towards the likeliest neighbouring minima. A saddle was sought at each hump, and any that converged was relaxed down both sides, until saddles, or NEBs with no hump, joined the two ends, or a few rounds had run. The lowest hops found are given, with each sort of end in turn. Rates are from harmonic transition-state theory with quantum modes and no thermal expansion, times Skodje and Truhlar's tunnelling factor for a parabolic barrier. A prefactor is one saddle's rate divided by exp(−barrier/kT), so it includes the zero-point energy, which the barrier leaves out. Every method's rate has r²SCAN's prefactor, in which any other mode within 15 cm⁻¹ of zero counts as 15. The modes are the whole cell's, at the lower cutoff. Structures and charges are r²SCAN's. In, Ga and Zn count as bonded to O within 2.65, 2.35 and 2.5 Å, and to H within 2.45, 2.2 and 2.25. A bond to O is broken or made if it passes that by 0.15 Å on both sides. Coordinates are in Å from the O, the vacant site, the H or the middle of two H.", "film's_making": "The film is modelled by 8 cubic, periodic and stoichiometric cells of 180 atoms, with no surface and no hydrogen of their own. A learned potential cooled each from a melt, at 10 K/ps from 1,900 to 700 K, at no pressure. r²SCAN relaxed the cells to zero pressure, though a cube keeps a shear stress of about 1 GPa, and aged them: it put a vacancy (neutral, and +2) or a proton at each O, or a hydride beside each metal atom, relaxed, undid that and relaxed again, and kept any form that was over 0.04 eV lower with no O–O or metal–metal bond. A wider search can still find lower ones. A sputtered or ALD film isn't made so, and its structure may differ.", "known_errors": "At 34 sites r²SCAN's search was repeated with twice the effort and another seed. Of their 50 lowest barriers, 37 stayed within 0.05 eV. The rest moved by a median of 24%, and three several-fold, mostly as the defect began in another form. At the full cutoff and with opposite finite differences, 12 hops' r²SCAN prefactors moved by 0.08 of a decade (root mean square; 20%), but the harmonic approximation itself wasn't tested. Converged again in cells eight times as large, in r²SCAN at the lower cutoff, 61 barriers moved by 0.10 eV (root mean square; 12% of their mean), and most where the defect rearranges the film widely. Nine more had saddles whose filled level lay over r²SCAN's conduction edge or within 0.3 eV of it, and at least four of those ionised. Even with their electrons kept at the defect, the nine fell by 25% on average (17% in HSE06 at those structures), and two by over 75%. At the same structures, 31 r²SCAN barriers differed in VASP by 0.05 eV (root mean square; 6%). Against the RPA at the same structures, 36 barriers of defects with H were on average 12% lower in r²SCAN, and 7 to 8% in HSE06 and DD-PBE0, while HISS's scattered by 12%. For 24 of bare vacancies, the root mean square difference was 5% in HSE06 and DD-PBE0, 10% in r²SCAN and 14% in HISS.", "lab_check": "We found no measured barrier or rate that is known to be this defect's, so these values are unchecked. Models of films' anneals and transistors' drift that were built on like calculations have missed their tests against measurements.", "cell": {"atoms": "In24 Ga48 O108", "side_Å": 13.07, "film's_density_g/cm³": 5.82}, "site": "cell 6, site 92 (Ga2), an O that was chosen at random, apart from its cell's others", "charges": [{"charge": "+1", "start": {"vacant_O_site_in_the_perfect_film": {"its_metals_(and_how_many_O_each_has)": "Ga at 1.79 Å (4 O), Ga at 1.83 Å (4 O)", "Bader_charge_e": -1.3, "electron's_potential_energy_over_the_mean_at_O_eV": 0.37}, "hydrogen_is": "H on metal", "hydrogen": [{"nearest_O_Å": 2.503, "its_metals": "Ga at 1.67 Å (3 O), Ga at 1.69 Å (3 O)", "Bader_charge_e": -0.46}]}, "search": "36 relaxations at neighbouring places, 28 NEBs and 41 saddles", "hops": [{"hop": "from H on metal to a hydroxyl", "saddles_on_the_way": 1, "H_moves_Å": [2.05], "film's_change": {"furthest_move": "Ga by 0.83 Å", "move_over_0.5_Å": "1 Ga and 1 O", "bonds_broken": "1 Ga–O", "bonds_made": "2 Ga–O"}, "saddle": {"its_unstable_mode_moves_most": "H", "hydrogen": [{"nearest_O_Å": 1.448, "next_O_Å": 2.34, "between_those_O_Å": 2.5, "nearest_O's_metals": "Ga at 1.95 Å (4 O), Ga at 1.97 Å (5 O), In at 2.14 Å (5 O)", "its_metals": "Ga at 1.91 Å (3 O), Ga at 2.02 Å (3 O)", "Bader_charge_e": 0.0}], "atoms_within_3.5_Å_of_the_moving_H_xyz": "H 0.00 0.00 0.00; O 1.09 -0.89 0.36; Ga -1.81 0.55 0.28; Ga 0.17 1.59 -1.25; O 1.57 0.52 -1.65; Ga 1.38 -1.45 -1.50; O 1.30 1.68 1.32; Ga 2.43 0.25 1.20; In 0.21 -2.12 1.88; O -1.55 1.76 1.76; O -2.48 -0.71 1.49; Ga 0.04 1.46 2.67; O 0.18 -0.38 3.03; O -0.01 -1.66 -2.82; O -1.16 -3.09 0.64; O -3.10 1.07 -0.89", "imaginary_wavenumber_cm⁻¹": 1216}, "end": {"hydrogen_is": "a hydroxyl", "hydrogen": [{"nearest_O_Å": 0.971, "next_O_Å": 1.99, "between_those_O_Å": 2.84, "nearest_O's_metals": "Ga at 1.91 Å (5 O), In at 2.13 Å (5 O)", "Bader_charge_e": 0.59}], "trapped_electrons": {"of_the_highest_filled_level": "Ga with 3 O has 19% (and gains 0.58 e), Ga with 3 O has 18% (and gains 0.62 e)", "closest_of_those_metals": "Ga–Ga at 2.49 Å, against 3.06 in the perfect film"}}, "end_over_the_start_eV": {"r²SCAN": 0.12, "HSE06": 0.01, "DD-PBE0": 0.01, "HISS": 0.1, "HSE06, relaxed": 0.0}, "barrier_eV": {"r²SCAN": 1.08, "HSE06": 1.16, "DD-PBE0": 1.22, "HISS": 1.47, "HSE06, relaxed": 1.16}, "barrier's_range_across_methods": {"eV": 0.39, "percent_of_their_mean": 32}, "zero-point_change_eV": -0.11, "rates": {"100 °C": {"prefactor_THz": 540.0, "log10_of_the_rate_per_second": {"r²SCAN": 0.1, "HSE06": -0.9, "DD-PBE0": -1.8, "HISS": -5.1, "HSE06, relaxed": -0.9}, "range_in_decades": 5.2, "H's_rate_over_D's": 3.9}, "250 °C": {"prefactor_THz": 150.0, "log10_of_the_rate_per_second": {"r²SCAN": 3.8, "HSE06": 3.0, "DD-PBE0": 2.4, "HISS": 0.0, "HSE06, relaxed": 3.0}, "range_in_decades": 3.7, "H's_rate_over_D's": 2.3}, "400 °C": {"prefactor_THz": 91.0, "log10_of_the_rate_per_second": {"r²SCAN": 5.9, "HSE06": 5.3, "DD-PBE0": 4.8, "HISS": 3.0, "HSE06, relaxed": 5.3}, "range_in_decades": 2.9, "H's_rate_over_D's": 1.9}}}, {"hop": "from H on metal to a hydroxyl", "saddles_on_the_way": 1, "H_moves_Å": [2.03], "film's_change": {"furthest_move": "In by 0.61 Å", "move_over_0.5_Å": "1 In", "bonds_broken": "1 In–O", "bonds_made": "1 In–O"}, "saddle": {"its_unstable_mode_moves_most": "H", "hydrogen": [{"nearest_O_Å": 1.421, "next_O_Å": 2.37, "between_those_O_Å": 2.85, "nearest_O's_metals": "Ga at 1.90 Å (4 O), Ga at 1.90 Å (4 O), In at 2.26 Å (6 O)", "its_metals": "Ga at 1.79 Å (3 O), Ga at 1.98 Å (3 O)", "Bader_charge_e": 0.01}], "atoms_within_3.5_Å_of_the_moving_H_xyz": "H 0.00 0.00 0.00; O 1.06 0.41 0.85; Ga 0.03 0.50 -1.72; Ga -1.92 -0.47 -0.07; O -1.69 0.60 1.55; Ga -0.07 0.23 2.37; O 1.40 -0.63 -2.01; O 1.33 -2.31 0.04; O 0.50 2.26 -1.34; Ga 2.37 -0.97 0.79; O 0.05 -1.61 2.66; In 1.90 2.48 0.49; O -2.61 -1.78 1.06; Ga 1.27 -2.61 -1.83; O -3.19 -0.02 -1.28", "imaginary_wavenumber_cm⁻¹": 1230}, "end": {"hydrogen_is": "a hydroxyl", "hydrogen": [{"nearest_O_Å": 0.981, "next_O_Å": 2.48, "between_those_O_Å": 2.85, "nearest_O's_metals": "Ga at 1.94 Å (4 O), Ga at 2.01 Å (4 O), In at 2.31 Å (6 O)", "Bader_charge_e": 0.55}], "trapped_electrons": {"of_the_highest_filled_level": "Ga with 3 O has 16% (and gains 0.62 e), Ga with 3 O has 16% (and gains 0.60 e)", "closest_of_those_metals": "Ga–Ga at 2.52 Å, against 3.06 in the perfect film"}}, "end_over_the_start_eV": {"r²SCAN": 0.47, "HSE06": 0.47, "DD-PBE0": 0.51, "HISS": 0.7, "HSE06, relaxed": 0.46}, "barrier_eV": {"r²SCAN": 1.26, "HSE06": 1.34, "DD-PBE0": 1.4, "HISS": 1.63, "HSE06, relaxed": 1.34}, "barrier's_range_across_methods": {"eV": 0.37, "percent_of_their_mean": 27}, "zero-point_change_eV": -0.1, "rates": {"100 °C": {"prefactor_THz": 1400.0, "log10_of_the_rate_per_second": {"r²SCAN": -1.9, "HSE06": -3.0, "DD-PBE0": -3.8, "HISS": -6.9, "HSE06, relaxed": -3.0}, "range_in_decades": 5.0, "H's_rate_over_D's": 3.7}, "250 °C": {"prefactor_THz": 430.0, "log10_of_the_rate_per_second": {"r²SCAN": 2.5, "HSE06": 1.7, "DD-PBE0": 1.1, "HISS": -1.1, "HSE06, relaxed": 1.7}, "range_in_decades": 3.6, "H's_rate_over_D's": 2.2}, "400 °C": {"prefactor_THz": 270.0, "log10_of_the_rate_per_second": {"r²SCAN": 5.0, "HSE06": 4.4, "DD-PBE0": 3.9, "HISS": 2.2, "HSE06, relaxed": 4.4}, "range_in_decades": 2.8, "H's_rate_over_D's": 1.8}}}, {"hop": "from H on metal to a hydroxyl", "saddles_on_the_way": 1, "H_moves_Å": [2.99], "film's_change": {"furthest_move": "Ga by 0.40 Å", "bonds_broken": "1 Ga–O"}, "saddle": {"its_unstable_mode_moves_most": "H", "hydrogen": [{"nearest_O_Å": 1.409, "next_O_Å": 2.37, "between_those_O_Å": 2.8, "nearest_O's_metals": "Ga at 1.90 Å (4 O), Ga at 2.04 Å (3 O), Ga at 2.09 Å (5 O)", "its_metals": "Ga at 1.76 Å (3 O), Ga at 1.81 Å (3 O)", "Bader_charge_e": -0.04}], "atoms_within_3.5_Å_of_the_moving_H_xyz": "H 0.00 0.00 0.00; O -0.64 0.17 1.24; Ga -1.29 -1.19 -0.14; Ga 0.90 0.01 -1.57; O 2.15 -0.01 1.00; Ga 0.87 -0.29 2.31; O 1.42 1.79 -1.26; O -2.46 -0.60 -1.32; O -0.80 2.73 0.53; Ga -2.14 1.63 1.30; Ga -0.11 2.94 -1.15; O -1.79 -2.31 1.19; O 2.27 -1.13 -1.90; O -1.42 2.16 -2.22; O 0.32 0.08 -3.40", "imaginary_wavenumber_cm⁻¹": 1229}, "end": {"hydrogen_is": "a hydroxyl", "hydrogen": [{"nearest_O_Å": 1.005, "next_O_Å": 1.58, "between_those_O_Å": 2.52, "nearest_O's_metals": "Ga at 1.88 Å (4 O), Ga at 2.09 Å (3 O)", "Bader_charge_e": 0.62}], "trapped_electrons": {"of_the_highest_filled_level": "Ga with 3 O has 21% (and gains 0.64 e), Ga with 3 O has 19% (and gains 0.55 e)", "closest_of_those_metals": "Ga–Ga at 2.46 Å, against 3.06 in the perfect film"}}, "end_over_the_start_eV": {"r²SCAN": -0.36, "HSE06": -0.43, "DD-PBE0": -0.42, "HISS": -0.34, "HSE06, relaxed": -0.43}, "barrier_eV": {"r²SCAN": 1.41, "HSE06": 1.46, "DD-PBE0": 1.51, "HISS": 1.7, "HSE06, relaxed": 1.46}, "barrier's_range_across_methods": {"eV": 0.29, "percent_of_their_mean": 19}, "zero-point_change_eV": -0.09, "rates": {"100 °C": {"prefactor_THz": 370.0, "log10_of_the_rate_per_second": {"r²SCAN": -4.5, "HSE06": -5.2, "DD-PBE0": -5.8, "HISS": -8.3, "HSE06, relaxed": -5.2}, "range_in_decades": 3.9, "H's_rate_over_D's": 3.6}, "250 °C": {"prefactor_THz": 120.0, "log10_of_the_rate_per_second": {"r²SCAN": 0.5, "HSE06": 0.0, "DD-PBE0": -0.5, "HISS": -2.3, "HSE06, relaxed": 0.0}, "range_in_decades": 2.8, "H's_rate_over_D's": 2.1}, "400 °C": {"prefactor_THz": 77.0, "log10_of_the_rate_per_second": {"r²SCAN": 3.3, "HSE06": 2.9, "DD-PBE0": 2.6, "HISS": 1.2, "HSE06, relaxed": 2.9}, "range_in_decades": 2.1, "H's_rate_over_D's": 1.8}}}]}], "note_on_the_runs": "A run of rough relaxations has up to four, with the time of all and the steps of the longest.", "run_times": ["rough r²SCAN relaxations of a search, in our DFT code, 9 runs (180 atoms): 552 to 1,369 s each on 4 vCPUs (AMD EPYC, Intel Xeon).", "rough r²SCAN bands, with their saddles and descents, in our DFT code, 16 runs (180 atoms): 323 to 1,620 s each on 8 vCPUs (AMD EPYC, Intel Xeon).", "rough r²SCAN bands, with their saddles and descents, in our DFT code, 12 runs (180 atoms): 812 to 6,179 s each on 4 vCPUs (AMD EPYC, Intel Xeon).", "r²SCAN saddle search and single point, in our DFT code, 3 runs (180 atoms): 274 to 986 s each on 8 vCPUs (AMD EPYC, Intel Xeon).", "single points in HSE06, DD-PBE0, HISS, with the search for lower states, in our DFT code, 6 runs (180 atoms): 42 to 51 s each on one H100.", "HSE06 saddle search and single point, in our DFT code, 3 runs (180 atoms): 31 to 38 s each on one H100.", "r²SCAN relaxation and single point, in our DFT code, 3 runs (180 atoms): 217 to 222 s each on 8 vCPUs (AMD EPYC).", "HSE06 relaxation and single point, in our DFT code, 3 runs (180 atoms): 24 to 40 s each on one H100.", "the whole cell's rough r²SCAN force constants, by finite differences, in our DFT code, 4 runs (180 atoms): 208 to 241 s each on one H100."]}